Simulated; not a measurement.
{"material": "R-3c PrAlO₃(10-11) on I4₁/amd TaBO₄(110)", "family": "junctions of semiconductors and insulators", "design": {"substrate": "TaBO4", "film": "PrAlO3", "fit": 1}, "method": "One abrupt interface between two stoichiometric slabs in vacuum, at 0 K, with the film strained to the substrate. Indices are on the axes of each space group's standard setting. Each crystal was relaxed beforehand in r²SCAN+rVV10 in VASP. The learned potential PET-MAD ranked its faces and endings, and with D3 chose the arrangement, and but for magnetic metals and some other magnets set the film's thinning and inner displacements and each slab's far face, which DFT holds as they are. r²SCAN+rVV10 in our DFT code (PAW, 480 eV, dipole correction) relaxed up to 6 Å on each side of the interface, and the same atoms of each slab alone, for up to three pairs of endings. The values are those of the pair with the highest work of separation less the cost of its two cuts, which is the potential's less what the bare slabs gain in DFT. Band edges are those of the unstrained bulk crystals in HSE06, plus any spin–orbit shift from r²SCAN in VASP, lined up by the atoms' potentials in each slab's middle, and followed to the interface along any field there.", "check_against_measurements": {"summary": "The valence offsets were compared with published measurements on 103 pairs, whatever face was measured, and the conduction offsets on 40, many of them derived from measured gaps. They were 0.91 and 0.93 eV off (root mean square). Half of the valence offsets were within 0.38 eV, but 19 missed by over 1 eV, and the worst by 3.9 eV. Sorted afterwards, those with a face that is said to be made neutral by a partly filled plane, or with a warning of a field, did no better than predicting no change, and those with a gap of over 6 eV were about 1.2 eV off. The work and the dipole are unchecked. About a fifth of the library was added after this comparison: most of its magnets, ordered alloys and semimetals, every crystal of over 24 atoms, and those with Pr, Nd or a noble gas.", "properties": {"valence offset": {"bar": "missed, with a mean error in a change of 0.92 eV, against a bar of 0.35 and 1.76 for predicting no change", "least_change_taken_as_resolved": "0.95 eV"}, "conduction offset": {"bar": "missed, with a mean error in a change of 0.70 eV, against a bar of 0.35 and 1.42 for predicting no change", "least_change_taken_as_resolved": "0.95 eV"}}}, "warnings": ["The 4f electrons of Pr are held in the core, as for a trivalent atom, by pslibrary's PAW files with an added f projector that was set by agreement with VASP.", "In real PrAlO₃, 4f levels can lie inside this gap, which may then be narrower by over 1 eV, with a higher valence edge, and neither code has them.", "Nothing tests how far the two crystals would react in time, or whether this interface could be grown. Other faces, endings or oxygen contents can give very different values."], "caution": "Some of these results are doubtful; see the notes after them.", "substrate": {"formula": "TaBO4", "space_group": "I4_1/amd", "lattice_lengths_A": [6.203, 6.203, 5.486], "face": "(110)", "cells_in_the_ending": 1, "outer_planes_before_relaxing": "O₂, TaB at 0.8 Å, O₂ at 1.6 Å, O₂ at 2.2 Å", "on_the_relaxed_bare_face": "each element's outermost atom lies at a depth of 0.0 Å for O, 0.7 Å for B and 1.3 Å for Ta", "hse06_gap_eV": 5.29, "r2scan_rvv10_gap_without_spin_orbit_coupling_eV": 4.11, "spin_orbit_coupling_included": true, "bare_ionisation_energy_eV": 9.31, "bare_electron_affinity_eV": 4.02}, "film": {"formula": "PrAlO3", "space_group": "R-3c", "lattice_lengths_A": [5.335, 5.335, 12.949], "face": "(10-11)", "cells_in_the_ending": 2, "outer_planes_before_relaxing": "PrO₃, Al₂ at 1.1 Å, Pr₂O₄ at 2.1 Å, O₂ at 2.4 Å", "on_the_relaxed_bare_face": "each element's outermost atom lies at a depth of 0.0 Å for Pr, 0.2 Å for O and 1.3 Å for Al", "note": "The lattice lengths are the unstrained crystal's, and the bare levels the strained film's.", "hse06_gap_eV": 5.44, "r2scan_rvv10_gap_without_spin_orbit_coupling_eV": 4.48, "spin_orbit_coupling_included": true, "bare_ionisation_energy_eV": 6.35, "bare_electron_affinity_eV": 0.91}, "fit": "2 cells of PrAlO₃(10-11) on 2 of TaBO₄(110), with [1-210] along [001], in 48.1 Å² and 186 atoms; the film is strained by +2.8% and −4.3% in the plane and +0.5% along its normal", "values": {"valence_offset_eV": 0.39, "conduction_offset_eV": 0.54, "work_of_separation_J_per_m2": 1.71, "shortest_distance_across_A": 1.87, "interface_dipole_eV": -2.57, "alignment": "staggered (type II), with the lower conduction edge in TaBO₄ and the higher valence edge in PrAlO₃"}, "standard_errors": {}, "definitions": {"valence_offset_eV": "The film's valence edge less the substrate's.", "conduction_offset_eV": "The film's conduction edge less the substrate's.", "work_of_separation_J_per_m2": "The energy to part the interface into two relaxed slabs, with the film still strained.", "shortest_distance_across_A": "The shortest distance between an atom of the substrate and one of the film.", "interface_dipole_eV": "How far joining raises the film's levels against the substrate's, from where a common vacuum level puts them."}, "search": ["the learned potential PET-MAD, with D3's dispersion, relaxed 32 placings, and has a work of separation of 1.71 J/m² for this one", "TaBO₄ ends, before relaxing and in one cell of its face, in O₂, TaB at 0.8 Å, O₂ at 1.6 Å, O₂ at 2.2 Å", "PrAlO₃(10-11) is made neutral by a partly filled outer plane, and ends, before relaxing and in 2 cells of its face, in PrO₃, Al₂ at 1.1 Å, Pr₂O₄ at 2.1 Å, O₂ at 2.4 Å", "the potential has no spin, and was given La in place of Pr"], "other_endings": [], "bonding": "shortest distance across 1.87 Å (Al–O, the film's atom first); contacts within 1.17 times their covalent radii and 0.7 Å of both atoms' shortest: Al–O 4.2 per nm² at 1.87–1.91 Å, O–Ta 6.2 per nm² at 1.95–2.19 Å, Pr–O 2.1 per nm² at 2.12 Å", "structure": {"cell_A": [[2.909, 4.652, 0.0], [-7.438, 4.652, 0.0], [0.0, 0.0, 51.2]], "symbols": "O O Ta B O O O O Ta B O O O O Ta B O O O O Ta B O O O O Ta B O O O O Ta B O O O O Ta B O O O O Ta B O O O O Ta B O O O O Ta B O O O O Ta B O O O O Ta B O O O O Ta B O O O O Ta B O O O O Ta B O O O O Ta B O O Pr O O O Al Al O O Pr O Pr O O O Al Al O O Pr O Pr O O O Al Al O O Pr O Pr O O O Al Al O O Pr O Pr O O O Al Al O O Pr O Pr O O O Al Al O O Pr O Pr O O O Al Al O O Pr O Pr O O O Al Al O O Pr O Pr O O O Al Al O O O Pr", "substrate_atoms": 96, "positions_from_the_learned_potential_A": [[-3.54, 5.69, 6.65], [-0.97, 3.6, 6.64], [-4.85, 4.65, 7.63], [-1.13, 2.32, 7.38], [-4.64, 6.7, 8.27], [0.1, 2.61, 8.28], [-6.25, 5.03, 8.98], [1.72, 4.28, 8.98], [1.46, 2.33, 9.73], [-0.0, 0.0, 9.77], [-0.15, 1.22, 10.54], [-4.38, 8.08, 10.53], [0.47, 3.43, 11.15], [-5.0, 5.88, 11.15], [-1.13, 2.33, 11.93], [-4.85, 4.65, 11.93], [-0.85, 4.25, 12.72], [-3.68, 5.05, 12.72], [-4.81, 7.38, 13.34], [0.28, 1.93, 13.34], [0.0, 0.0, 14.13], [1.45, 2.33, 14.13], [1.3, 3.56, 14.91], [-5.83, 5.75, 14.91], [-3.24, 5.75, 15.53], [-1.29, 3.56, 15.53], [-4.85, 4.65, 16.32], [-1.13, 2.33, 16.32], [-4.57, 6.58, 17.1], [0.04, 2.72, 17.1], [-6.26, 5.05, 17.73], [1.73, 4.25, 17.73], [1.45, 2.33, 18.51], [0.0, 0.0, 18.51], [-0.15, 1.22, 19.31], [-4.37, 8.08, 19.3], [0.5, 3.4, 19.92], [-4.96, 5.91, 19.95], [-1.19, 2.3, 20.69], [-4.79, 4.66, 20.69], [-0.98, 4.2, 21.34], [-3.69, 5.08, 21.56], [-4.57, 7.65, 22.65], [0.14, 2.09, 22.13], [-7.1, 5.03, 22.8], [-5.31, 6.95, 23.59], [1.54, 2.99, 24.62], [-5.39, 5.6, 23.48], [-1.28, 1.04, 6.65], [-3.23, 8.25, 6.64], [0.32, 4.65, 7.63], [-3.4, 6.98, 7.38], [-2.37, 2.05, 8.27], [-2.17, 7.26, 8.28], [-1.08, 5.03, 8.98], [-3.46, 4.28, 8.98], [-3.72, 2.33, 9.73], [-2.27, 4.65, 9.77], [-2.41, 5.88, 10.54], [-2.11, 3.43, 10.53], [-4.7, 3.43, 11.15], [0.17, 5.88, 11.15], [-3.4, 6.98, 11.93], [0.32, 4.65, 11.93], [-6.03, 4.25, 12.72], [1.5, 5.05, 12.72], [-2.54, 2.72, 13.34], [-1.98, 6.58, 13.34], [-2.26, 4.65, 14.13], [-0.81, 6.98, 14.13], [-3.88, 3.56, 14.91], [-0.65, 5.75, 14.91], [-0.98, 1.09, 15.53], [-3.55, 8.21, 15.53], [0.32, 4.65, 16.32], [-3.4, 6.98, 16.32], [-2.31, 1.93, 17.1], [-2.22, 7.38, 17.1], [-1.09, 5.05, 17.73], [-3.44, 4.25, 17.73], [-0.81, 6.98, 18.51], [-2.26, 4.65, 18.51], [-2.42, 5.88, 19.32], [-2.11, 3.4, 19.26], [-4.64, 3.41, 19.93], [0.15, 5.86, 19.94], [-3.37, 6.98, 20.72], [0.3, 4.61, 20.73], [-6.01, 4.29, 21.36], [1.46, 5.02, 21.57], [-2.69, 2.83, 22.17], [-2.14, 6.69, 22.2], [-2.23, 4.6, 22.98], [-0.9, 6.93, 22.91], [-3.95, 2.97, 24.19], [-0.54, 5.53, 23.08], [-4.94, 5.39, 44.35], [-3.29, 7.95, 44.09], [0.15, 1.08, 43.96], [-2.95, 4.42, 44.56], [-2.53, 3.89, 43.01], [-4.6, 8.78, 43.1], [-4.92, 6.87, 42.4], [-2.58, 2.29, 42.31], [0.03, 2.38, 42.09], [-3.9, 4.52, 42.08], [-2.31, 7.0, 42.15], [1.37, 4.46, 42.09], [-6.41, 4.61, 41.74], [-1.26, 4.67, 42.05], [-4.98, 5.47, 40.96], [0.22, 5.48, 41.12], [-3.51, 6.31, 40.09], [-1.26, 1.63, 40.05], [-2.47, 3.88, 39.87], [-6.07, 6.46, 39.9], [-4.78, 8.56, 39.86], [-0.91, 6.42, 39.96], [-5.03, 4.05, 39.67], [0.06, 4.03, 39.75], [0.01, 2.36, 38.81], [-2.24, 7.02, 38.82], [-2.32, 5.33, 37.91], [-0.05, 0.67, 37.91], [-4.92, 5.49, 37.7], [-1.3, 2.93, 37.65], [0.25, 5.49, 37.7], [-3.56, 7.58, 37.65], [-3.87, 3.07, 37.54], [1.3, 3.07, 37.54], [-2.46, 3.93, 36.61], [-4.72, 8.58, 36.61], [-1.04, 4.78, 35.68], [-6.21, 4.78, 35.68], [0.01, 2.37, 35.52], [-3.61, 4.92, 35.56], [-2.26, 7.02, 35.52], [1.56, 4.92, 35.56], [-2.6, 2.52, 35.31], [-4.86, 7.18, 35.31], [-4.94, 5.48, 34.42], [0.23, 5.48, 34.42], [0.14, 3.79, 33.53], [-5.03, 3.79, 33.53], [-2.46, 3.95, 33.33], [-6.27, 6.04, 33.28], [-4.73, 8.6, 33.33], [-1.1, 6.04, 33.28], [-1.42, 1.54, 33.17], [-3.68, 6.19, 33.17], [0.0, 2.39, 32.24], [-2.26, 7.04, 32.24], [1.42, 3.24, 31.3], [-3.75, 3.24, 31.3], [-4.97, 5.48, 31.15], [-1.15, 3.39, 31.19], [0.2, 5.48, 31.15], [-3.42, 8.04, 31.19], [-0.14, 0.99, 30.94], [-2.4, 5.64, 30.94], [-2.47, 3.95, 30.01], [-4.73, 8.6, 30.06], [-4.8, 6.94, 29.11], [-2.57, 2.27, 29.12], [0.03, 2.4, 28.9], [-3.77, 4.54, 28.86], [-2.24, 7.05, 28.93], [1.42, 4.57, 28.94], [-6.32, 4.62, 28.85], [-1.19, 4.67, 28.82], [-4.93, 5.45, 27.77], [0.24, 5.49, 27.92], [-3.51, 6.38, 26.85], [-1.27, 1.71, 26.86], [-2.5, 4.01, 26.55], [-6.18, 6.35, 26.91], [-4.67, 8.52, 26.88], [-0.92, 6.33, 26.72], [-5.07, 3.94, 26.54], [0.19, 3.95, 26.73], [0.13, 2.35, 25.66], [-2.17, 7.02, 25.62], [-2.66, 5.57, 24.6], [-0.14, 0.72, 24.66], [-1.21, 3.38, 24.54], [0.47, 5.39, 24.92]], "relaxed_positions_A": [[-3.54, 5.69, 6.65], [-0.97, 3.6, 6.64], [-4.85, 4.65, 7.63], [-1.13, 2.32, 7.38], [-4.64, 6.7, 8.27], [0.1, 2.61, 8.28], [-6.25, 5.03, 8.98], [1.72, 4.28, 8.98], [1.46, 2.33, 9.73], [-0.0, 0.0, 9.77], [-0.15, 1.22, 10.54], [-4.38, 8.08, 10.53], [0.47, 3.43, 11.15], [-5.0, 5.88, 11.15], [-1.13, 2.33, 11.93], [-4.85, 4.65, 11.93], [-0.85, 4.25, 12.72], [-3.68, 5.05, 12.72], [-4.81, 7.38, 13.34], [0.28, 1.93, 13.34], [0.0, 0.0, 14.13], [1.45, 2.33, 14.13], [1.3, 3.56, 14.91], [-5.83, 5.75, 14.91], [-3.24, 5.75, 15.53], [-1.29, 3.56, 15.53], [-4.85, 4.65, 16.32], [-1.13, 2.33, 16.32], [-4.57, 6.58, 17.1], [0.04, 2.72, 17.1], [-6.26, 5.05, 17.73], [1.73, 4.25, 17.73], [1.45, 2.33, 18.51], [0.0, 0.0, 18.51], [-0.15, 1.22, 19.31], [-4.37, 8.07, 19.3], [0.5, 3.4, 19.92], [-4.96, 5.92, 19.95], [-1.19, 2.3, 20.69], [-4.78, 4.66, 20.69], [-0.98, 4.21, 21.34], [-3.68, 5.08, 21.56], [-4.57, 7.64, 22.63], [0.15, 2.08, 22.14], [-7.09, 5.02, 22.8], [-5.31, 6.96, 23.57], [1.53, 3.02, 24.58], [-5.4, 5.6, 23.48], [-1.28, 1.04, 6.65], [-3.23, 8.25, 6.64], [0.32, 4.65, 7.63], [-3.4, 6.98, 7.38], [-2.37, 2.05, 8.27], [-2.17, 7.26, 8.28], [-1.08, 5.03, 8.98], [-3.46, 4.28, 8.98], [-3.72, 2.33, 9.73], [-2.27, 4.65, 9.77], [-2.41, 5.88, 10.54], [-2.11, 3.43, 10.53], [-4.7, 3.43, 11.15], [0.17, 5.88, 11.15], [-3.4, 6.98, 11.93], [0.32, 4.65, 11.93], [-6.03, 4.25, 12.72], [1.5, 5.05, 12.72], [-2.54, 2.72, 13.34], [-1.98, 6.58, 13.34], [-2.26, 4.65, 14.13], [-0.81, 6.98, 14.13], [-3.88, 3.56, 14.91], [-0.65, 5.75, 14.91], [-0.98, 1.09, 15.53], [-3.55, 8.21, 15.53], [0.32, 4.65, 16.32], [-3.4, 6.98, 16.32], [-2.31, 1.93, 17.1], [-2.22, 7.38, 17.1], [-1.09, 5.05, 17.73], [-3.44, 4.25, 17.73], [-0.81, 6.98, 18.51], [-2.26, 4.65, 18.51], [-2.42, 5.88, 19.32], [-2.11, 3.4, 19.25], [-4.64, 3.42, 19.93], [0.15, 5.86, 19.94], [-3.37, 6.98, 20.72], [0.3, 4.61, 20.73], [-6.01, 4.3, 21.36], [1.47, 5.02, 21.57], [-2.68, 2.83, 22.15], [-2.13, 6.69, 22.19], [-2.21, 4.59, 22.99], [-0.88, 6.91, 22.9], [-3.93, 2.97, 24.18], [-0.54, 5.53, 23.07], [-4.94, 5.41, 44.32], [-3.28, 7.97, 44.06], [0.16, 1.1, 43.93], [-2.94, 4.44, 44.53], [-2.52, 3.91, 42.97], [-4.59, 8.8, 43.07], [-4.92, 6.89, 42.37], [-2.57, 2.31, 42.28], [0.04, 2.4, 42.06], [-3.9, 4.54, 42.05], [-2.3, 7.02, 42.12], [1.38, 4.48, 42.06], [-6.4, 4.62, 41.71], [-1.25, 4.69, 42.02], [-4.97, 5.49, 40.93], [0.23, 5.5, 41.09], [-3.5, 6.33, 40.06], [-1.25, 1.65, 40.02], [-2.47, 3.9, 39.84], [-6.07, 6.48, 39.87], [-4.77, 8.58, 39.83], [-0.91, 6.44, 39.93], [-5.02, 4.07, 39.64], [0.06, 4.05, 39.72], [0.02, 2.38, 38.78], [-2.23, 7.04, 38.79], [-2.31, 5.35, 37.88], [-0.05, 0.69, 37.88], [-4.91, 5.5, 37.67], [-1.29, 2.95, 37.62], [0.26, 5.5, 37.67], [-3.55, 7.6, 37.62], [-3.87, 3.09, 37.51], [1.31, 3.09, 37.51], [-2.45, 3.94, 36.58], [-4.71, 8.6, 36.58], [-1.03, 4.8, 35.65], [-6.2, 4.8, 35.65], [0.02, 2.39, 35.49], [-3.61, 4.94, 35.53], [-2.25, 7.04, 35.49], [1.57, 4.94, 35.53], [-2.59, 2.54, 35.28], [-4.85, 7.2, 35.28], [-4.94, 5.5, 34.39], [0.24, 5.5, 34.39], [0.15, 3.81, 33.5], [-5.02, 3.81, 33.5], [-2.45, 3.97, 33.3], [-6.27, 6.06, 33.25], [-4.72, 8.62, 33.3], [-1.09, 6.06, 33.25], [-1.41, 1.56, 33.14], [-3.67, 6.21, 33.14], [0.01, 2.41, 32.2], [-2.25, 7.06, 32.2], [1.43, 3.26, 31.27], [-3.74, 3.26, 31.27], [-4.96, 5.5, 31.11], [-1.15, 3.41, 31.16], [0.21, 5.5, 31.11], [-3.41, 8.06, 31.16], [-0.13, 1.01, 30.91], [-2.39, 5.66, 30.91], [-2.48, 3.96, 29.99], [-4.73, 8.61, 30.04], [-4.79, 6.92, 29.11], [-2.57, 2.25, 29.12], [0.02, 2.42, 28.9], [-3.81, 4.49, 28.83], [-2.24, 7.07, 28.92], [1.38, 4.52, 28.91], [-6.37, 4.63, 28.79], [-1.24, 4.67, 28.73], [-4.94, 5.46, 27.76], [0.23, 5.5, 27.9], [-3.47, 6.37, 26.88], [-1.24, 1.72, 26.87], [-2.52, 4.04, 26.55], [-6.13, 6.45, 26.9], [-4.69, 8.5, 26.86], [-0.87, 6.4, 26.69], [-5.1, 3.98, 26.49], [0.18, 4.0, 26.68], [0.13, 2.38, 25.65], [-2.16, 7.05, 25.61], [-2.67, 5.59, 24.6], [-0.13, 0.73, 24.69], [-1.23, 3.38, 24.52], [0.5, 5.43, 24.92]], "largest_force_eV_per_A": 0.058}, "notes_on_the_results": {"warnings": ["PrAlO₃'s bare levels, and so the dipole, are those of its partly filled plane, and may be far from a real surface's. So may the line-up, where the crystals hardly bond."]}, "run_times": ["structure search with the learned potential PET-MAD and D3 (186 atoms): 559 s on 16 vCPUs (AMD EPYC).", "r²SCAN+rVV10 potentials and edges of a bulk crystal in our DFT code, 2 runs (10 to 12 atoms): 7 to 10 s each on 16 vCPUs (AMD EPYC).", "HSE06 band edges of a bulk crystal in our DFT code (12 atoms): 8 s on 16 vCPUs (AMD EPYC).", "HSE06 band edges of a bulk crystal in our DFT code (10 atoms): 59 s on 16 vCPUs (AMD EPYC).", "r²SCAN+rVV10 relaxation of a slab in our DFT code, 3 runs (90 to 186 atoms): 174 to 473 s each on 16 vCPUs (Intel Xeon).", "r²SCAN+rVV10 single point of a slab in our DFT code, 3 runs (90 to 186 atoms): 38 to 267 s each on 16 vCPUs (AMD EPYC, Intel Xeon)."]}